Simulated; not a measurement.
{"formula": "Ba4RhRe2O12", "space_group": "R3m", "property": "Bader charges", "method": {"name": "r²SCAN, with Bader's analysis of the density", "program": "our DFT code", "known_error": "In our tests on over 100 crystals, our DFT code's and VASP's mean charges of an element differed by 0.01 e in the median, and by about 0.3 e at most, in perchlorates, where our DFT code's match a calculation with all the electrons."}, "notes": ["Sites are numbered by element in the order of the structure's list, and are given only where an element's atoms differ by 0.05 e or more.", "A Bader charge is not an oxidation state: in a salt it's usually smaller, and in an alloy it also counts how the atoms share the space.", "Our own script averages the atoms' charges, and gives any maximum of the density on a bond between two like atoms of a non-metal or metalloid to those atoms.", "Electrons between the atoms, as in an electride, count as an atom's unless the density has a maximum there.", "The values leave out spin–orbit coupling.", "The remaining notes are on the crystal's structure and ground state.", "Without a U, r²SCAN can turn an insulating oxide or halide with moments into a metal.", "The magnetic orders were compared without spin–orbit coupling, which is strong on Re, and can change which is lowest.", "r²SCAN can give a metal moments that are too large, or that the real one lacks, and can choose the wrong order."], "caution": "The crystal's structure or ground state is in some doubt; see the notes after the results.", "values": {"mean_charges_e": {"Ba": 1.64, "Rh": 1.37, "Re": 2.87, "O": -1.14}, "charges_of_unlike_sites_e": {"Re1": 2.98, "Re2": 2.77, "O1": -1.09, "O2": -1.11, "O3": -1.2, "O4": -1.16}, "mean_basin_volumes_Å3": {"Ba": 22.1, "Rh": 11.4, "Re": 9.0, "O": 12.9}}, "structure": {"cell": {"a": 5.774, "c": 28.272}, "sites": [["Ba", "3a", 0, 0, 0], ["Ba", "3a", 0, 0, 0.1583], ["Ba", "3a", 0, 0, 0.4095], ["Ba", "3a", 0, 0, 0.5733], ["Rh", "3a", 0, 0, 0.8722], ["Re", "3a", 0, 0, 0.2853], ["Re", "3a", 0, 0, 0.7761], ["O", "9b", 0.1517, 0.8483, 0.3207], ["O", "9b", 0.1602, 0.8398, 0.7453], ["O", "9b", 0.1752, 0.8248, 0.911], ["O", "9b", 0.1828, 0.8172, 0.4916]], "relaxed_in": "r²SCAN", "starting_structure": "a guess, made by putting other elements into another crystal's structure, and relaxing or resizing it with learned potentials"}, "ground_state": {"method": "r²SCAN", "program": "our DFT code", "energy_above_hull_meV_per_atom": 0, "magnetic_order": "ferromagnetic", "kind_of_order_is_decided_in_this_method": false}, "notes_on_the_results": {"notes": ["The remaining notes are on the crystal's structure and ground state.", "The magnetic order is undecided, since the lowest states are too close to rank with confidence.", "The Re ions lie on a symmetry axis and, by a rough count from the net moment, may have their d level partly filled. Uniform strains that split it led to no clearly lower state, but no run started from a Jahn–Teller distortion that alternates from ion to ion. So r²SCAN could have missed a gap that needs such a distortion, or an order of the orbitals or charges.", "The ground state's Fermi level lies about 0.2 eV above a gap of about 1.3 eV, with 1 electron between them for every 19 atoms."]}, "run_times": {"this_property": ["Our DFT code, r²SCAN single point with Bader charges (19 atoms, 392 k-points, spin-polarised): 97 s on 16 vCPUs (Intel Xeon)."]}}